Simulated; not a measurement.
{"formula": "Ca2Ti7O16", "space_group": "R-3", "property": "effective masses", "method": {"name": "r²SCAN without spin–orbit coupling or phonons, as the bare bands' conductivity masses, averaged over each edge's carriers at 300 K", "program": "The DFT code and BoltzTraP2 26.3.1"}, "notes": ["A carrier's mass is the harmonic mean over directions.", "The distance to the next band is the least at one k-point, among the states within 0.1 eV of the edge.", "Coordinates of k are in the reciprocal axes of the conventional cell.", "The remaining notes are on the crystal's structure and ground state.", "The gap in r²SCAN is typically 20 to 30% too narrow, by our tests."], "caution": "Some of these results are doubtful; see the notes after them.", "values": {"electron_mass_mₑ": 6.6, "electron_masses_by_direction_mₑ": {"in the ab plane": 11, "along c": 3.8}, "electron_density_of_states_mass_mₑ": 16, "effective_density_of_conduction_states_at_300_K_per_cm3": 1.6e+21, "conduction_bottom_at": "near k = (0.39, −0.34, 1.31)", "distance_to_the_next_conduction_band_eV": 0.0, "hole_mass_mₑ": 3.7, "hole_masses_by_direction_mₑ": {"in the ab plane": 2.7, "along c": 16}, "hole_density_of_states_mass_mₑ": 4.0, "effective_density_of_valence_states_at_300_K_per_cm3": 2e+20, "valence_top_at": "zone-boundary point k = (0, 0, 1.5)", "distance_to_the_next_valence_band_eV": 0.06}, "structure": {"cell": {"a": 6.033, "c": 24.752}, "sites": [["Ca", "6c", 0, 0, 0.3327], ["Ti", "3a", 0, 0, 0], ["Ti", "18f", 0.0006, 0.3767, 0.1157], ["O", "6c", 0, 0, 0.2341], ["O", "6c", 0, 0, 0.428], ["O", "18f", 0.0087, 0.7285, 0.9573], ["O", "18f", 0.0186, 0.7327, 0.1367]], "relaxed_in": "r²SCAN", "starting_structure": "a guess, made by putting other elements into another crystal's structure, and relaxing or resizing it with learned potentials"}, "ground_state": {"method": "r²SCAN", "program": "dft", "energy_above_hull_meV_per_atom": 43, "magnetic_order": "none"}, "notes_on_the_results": {"on_the_method": {"known_error": "We have no test on bands as narrow as its electrons' and holes', whose masses depend strongly on the functional, and whose real carriers often hop as small polarons."}}, "run_times": {"this_property": ["r²SCAN single point with band energies, 5 runs (25 atoms, 49 k-points): from 8 s (bands at 35 k-points) to 37 s (bands at 320 k-points) on 16 vCPUs (AMD EPYC), summing to 2.3 min.", "r²SCAN single point with band energies (25 atoms, 49 k-points, bands at 1 k-point): 8 s on 4 vCPUs (AMD EPYC).", "BoltzTraP2, band interpolation and Boltzmann transport (25 atoms, 9 bands, 532 irreducible k-points): 6 s on 4 vCPUs (Intel Xeon).", "Together these used 37 vCPU-minutes."]}}